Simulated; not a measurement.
{"material": "P4₁2₁2 TeO₂(110) on P-3m1 SrMg₂As₂(0001)", "family": "junctions of semiconductors and insulators", "design": {"substrate": "SrMg2As2", "film": "TeO2", "fit": 1}, "method": "One abrupt interface between two stoichiometric slabs in vacuum, at 0 K, with the film strained to the substrate. Indices are on the axes of each space group's standard setting. Each crystal was relaxed beforehand in r²SCAN+rVV10 in VASP. The learned potential PET-MAD ranked its faces and endings, and with D3 chose the arrangement, and but for magnetic metals and some other magnets set the film's thinning and inner displacements and each slab's far face, which DFT holds as they are. r²SCAN+rVV10 in our DFT code (PAW, 480 eV, dipole correction) relaxed up to 6 Å on each side of the interface, and the same atoms of each slab alone, for up to three pairs of endings. The values are those of the pair with the highest work of separation less the cost of its two cuts, which is the potential's less what the bare slabs gain in DFT. Band edges are those of the unstrained bulk crystals in HSE06, plus any spin–orbit shift from r²SCAN in VASP, lined up by the atoms' potentials in each slab's middle, and followed to the interface along any field there.", "check_against_measurements": {"summary": "The valence offsets were compared with published measurements on 103 pairs, whatever face was measured, and the conduction offsets on 40, many of them derived from measured gaps. They were 0.91 and 0.93 eV off (root mean square). Half of the valence offsets were within 0.38 eV, but 19 missed by over 1 eV, and the worst by 3.9 eV. Sorted afterwards, those with a face that is said to be made neutral by a partly filled plane, or with a warning of a field, did no better than predicting no change, and those with a gap of over 6 eV were about 1.2 eV off. The work and the dipole are unchecked. About a fifth of the library was added after this comparison: most of its magnets, ordered alloys and semimetals, every crystal of over 24 atoms, and those with Pr, Nd or a noble gas.", "properties": {"valence offset": {"bar": "missed, with a mean error in a change of 0.92 eV, against a bar of 0.35 and 1.76 for predicting no change", "least_change_taken_as_resolved": "0.95 eV"}, "conduction offset": {"bar": "missed, with a mean error in a change of 0.70 eV, against a bar of 0.35 and 1.42 for predicting no change", "least_change_taken_as_resolved": "0.95 eV"}}}, "warnings": ["Nothing tests how far the two crystals would react in time, or whether this interface could be grown. Other faces, endings or oxygen contents can give very different values."], "caution": "Some of these results are doubtful; see the notes after them.", "substrate": {"formula": "SrMg2As2", "space_group": "P-3m1", "lattice_lengths_A": [4.402, 4.402, 7.389], "face": "(0001)", "cells_in_the_ending": 1, "outer_planes_before_relaxing": "Mg, As at 0.8 Å, Sr at 2.7 Å", "on_the_relaxed_bare_face": "each element's outermost atom lies at a depth of 0.0 Å for Mg, 0.6 Å for As and 2.6 Å for Sr", "hse06_gap_eV": 1.86, "r2scan_rvv10_gap_without_spin_orbit_coupling_eV": 1.7, "spin_orbit_coupling_included": true, "bare_ionisation_energy_eV": 4.19, "bare_electron_affinity_eV": 2.33}, "film": {"formula": "TeO2", "space_group": "P4_12_12", "lattice_lengths_A": [4.776, 4.776, 7.6], "face": "(110)", "cells_in_the_ending": 1, "outer_planes_before_relaxing": "Te₂, O₂ at 0.4 Å, O₂ at 1.3 Å, O₂ at 2.0 Å (the cut goes through a plane of Te₄, and leaves it partly filled, with Te₂)", "on_the_relaxed_bare_face": "each element's outermost atom lies at a depth of 0.0 Å for O and 0.5 Å for Te", "note": "The lattice lengths are the unstrained crystal's, and the bare levels the strained film's.", "hse06_gap_eV": 4.13, "r2scan_rvv10_gap_without_spin_orbit_coupling_eV": 3.46, "spin_orbit_coupling_included": true, "bare_ionisation_energy_eV": 6.12, "bare_electron_affinity_eV": 2.0}, "fit": "2 cells of TeO₂(110) on 6 of SrMg₂As₂(0001), with [001] along [1-100], in 100.7 Å² and 234 atoms; the film is strained by +0.3% and −2.2% in the plane and −0.5% along its normal", "values": {"valence_offset_eV": -2.05, "conduction_offset_eV": 0.22, "work_of_separation_J_per_m2": 1.35, "shortest_distance_across_A": 1.9, "interface_dipole_eV": -0.11, "alignment": "straddling (type I), with the lower conduction edge in SrMg₂As₂ and the higher valence edge in SrMg₂As₂"}, "standard_errors": {}, "definitions": {"valence_offset_eV": "The film's valence edge less the substrate's.", "conduction_offset_eV": "The film's conduction edge less the substrate's.", "work_of_separation_J_per_m2": "The energy to part the interface into two relaxed slabs, with the film still strained.", "shortest_distance_across_A": "The shortest distance between an atom of the substrate and one of the film.", "interface_dipole_eV": "How far joining raises the film's levels against the substrate's, from where a common vacuum level puts them."}, "search": ["the learned potential PET-MAD, with D3's dispersion, relaxed 32 placings of 2 pairs of endings, and has a work of separation of 0.73 J/m² for this one", "SrMg₂As₂ ends, before relaxing and in one cell of its face, in Mg, As at 0.8 Å, Sr at 2.7 Å", "TeO₂ ends, before relaxing and in one cell of its face, in Te₂, O₂ at 0.4 Å, O₂ at 1.3 Å, O₂ at 2.0 Å (the cut goes through a plane of Te₄, and leaves it partly filled, with Te₂)", "TeO₂ is chiral, and the search may have laid it in either hand"], "other_endings": ["in the same DFT with TeO₂ ending in O, Te₂ at 0.5 Å, O at 0.8 Å, O₂ at 1.7 Å (the cut goes through a plane of TeO₂, and leaves it partly filled, with O), which ranks 0.67 J/m² behind: valence offset −2.40 eV, conduction offset −0.13 eV, dipole +0.14 eV and work of separation 0.76 J/m², with a bare ionisation energy of 6.73 eV for TeO₂ and O–Mg nearest across (its joined cell's furthest atom, of Te, moved 1.49 Å; less sure, for a rearranged joined cell and the start of a reaction or of mixing)"], "bonding": "shortest distance across 1.90 Å (O–Mg, the film's atom first); contacts within 1.17 times their covalent radii and 0.7 Å of both atoms' shortest: O–Mg 7.9 per nm² at 1.90–2.13 Å, Te–As 3.0 per nm² at 2.65–2.68 Å", "structure": {"cell_A": [[0.0, 7.624, 0.0], [-13.206, 0.0, 0.0], [0.0, 0.0, 56.0]], "symbols": "Mg As Sr As Mg Mg As Sr As Mg Mg As Sr As Mg Mg As Sr As Mg Mg As Sr As Mg Mg As Sr As Mg Mg As Sr As Mg Mg As Sr As Mg Mg As Sr As Mg Mg As Sr As Mg Mg As Sr As Mg Mg As Sr As Mg Mg As Sr As Mg Mg As Sr As Mg Mg As Sr As Mg Mg As Sr As Mg Mg As Sr As Mg Mg As Sr As Mg Te Te O O O O O O O O Te Te Te Te O O O O O O O O Te Te Te Te O O O O O O O O Te Te Te Te O O O O O O O O Te Te Te Te O O O O O O O O Te Te Te Te O O O O O O O O Te Te Te Te O O O O O O O O Te Te Te Te O O O O O O O O Te Te Te Te O O O O O O O O Te Te Te Te O O O O O O O O Te Te Te Te O O O O O O O O Te Te Te Te O O O O O O O O Te Te", "substrate_atoms": 90, "positions_from_the_learned_potential_A": [[-6.61, 1.27, 6.62], [-8.81, 2.54, 7.2], [-8.8, 0.0, 9.21], [-6.6, 1.27, 11.13], [-8.8, 2.54, 11.94], [-6.6, 1.27, 13.84], [-8.8, 2.54, 14.65], [-8.8, 7.62, 16.58], [-6.6, 1.27, 18.52], [-8.8, 2.54, 19.33], [-6.6, 1.27, 21.23], [-8.79, 2.55, 22.02], [-8.82, 0.01, 24.0], [-6.61, 1.17, 25.83], [-9.36, 1.15, 27.45], [-8.81, 5.09, 6.62], [-11.01, 6.36, 7.2], [-11.0, 3.82, 9.21], [-8.8, 5.08, 11.13], [-11.0, 6.35, 11.94], [-8.8, 5.08, 13.84], [-11.0, 6.35, 14.65], [-11.0, 3.81, 16.58], [-8.8, 5.08, 18.52], [-11.0, 6.35, 19.33], [-8.8, 5.08, 21.23], [-10.99, 6.34, 21.99], [-10.95, 3.85, 24.06], [-8.73, 5.2, 26.08], [-11.05, 6.37, 26.76], [-2.21, 1.27, 6.62], [-4.4, 2.54, 7.2], [-4.4, 0.0, 9.21], [-2.2, 1.27, 11.13], [-4.4, 2.54, 11.94], [-2.2, 1.27, 13.84], [-4.4, 2.54, 14.65], [-4.4, 0.0, 16.58], [-2.2, 1.27, 18.52], [-4.4, 2.54, 19.33], [-2.2, 1.27, 21.23], [-4.42, 2.55, 22.01], [-4.44, 7.6, 23.95], [-2.15, 1.28, 25.57], [-4.1, 2.6, 26.63], [-4.41, 5.09, 6.62], [-6.61, 6.36, 7.2], [-6.6, 3.82, 9.21], [-4.4, 5.08, 11.13], [-6.6, 6.35, 11.94], [-4.4, 5.08, 13.84], [-6.6, 6.35, 14.65], [-6.6, 3.81, 16.58], [-4.4, 5.08, 18.52], [-6.6, 6.35, 19.33], [-4.4, 5.08, 21.23], [-6.62, 6.35, 22.01], [-6.65, 3.82, 24.15], [-4.39, 5.12, 25.95], [-6.46, 6.38, 27.08], [-11.01, 1.27, 6.62], [-0.0, 2.54, 7.2], [-13.2, 0.0, 9.21], [-11.0, 1.27, 11.13], [-13.21, 2.54, 11.94], [-11.0, 1.27, 13.84], [-13.21, 2.54, 14.65], [0.0, 0.0, 16.58], [-11.0, 1.27, 18.52], [-13.21, 2.54, 19.33], [-11.0, 1.27, 21.23], [-13.2, 2.56, 21.99], [-13.19, 7.6, 23.89], [-11.13, 1.28, 25.64], [-0.11, 2.6, 26.68], [-0.0, 5.09, 6.62], [-2.2, 6.36, 7.2], [-2.2, 3.82, 9.21], [-0.0, 5.08, 11.13], [-2.2, 6.35, 11.94], [-0.0, 5.08, 13.84], [-2.2, 6.35, 14.65], [-2.2, 3.81, 16.58], [-0.0, 5.08, 18.52], [-2.2, 6.35, 19.33], [-0.0, 5.08, 21.23], [-2.21, 6.35, 21.98], [-2.19, 3.84, 23.92], [-0.02, 5.12, 25.86], [-2.19, 6.46, 26.43], [-2.38, 6.74, 48.83], [-12.48, 5.16, 48.84], [-1.4, 5.15, 48.55], [-3.91, 5.83, 49.38], [-12.56, 6.68, 47.74], [-5.4, 3.8, 47.67], [-2.03, 2.45, 46.94], [-2.87, 7.14, 47.03], [-0.5, 0.56, 45.89], [-4.54, 1.53, 46.26], [-2.51, 1.12, 45.79], [-12.51, 6.76, 45.61], [-5.73, 2.89, 45.71], [-2.52, 4.68, 45.52], [-4.49, 4.21, 45.09], [-0.45, 5.26, 45.47], [-2.83, 6.1, 44.29], [-2.03, 3.29, 44.3], [-5.42, 2.22, 43.7], [-12.88, 7.03, 43.55], [-3.82, 0.36, 42.69], [-1.25, 1.4, 42.69], [-12.44, 0.88, 42.43], [-2.61, 6.6, 42.27], [-2.46, 2.79, 42.27], [-12.44, 4.69, 42.12], [-1.25, 4.19, 41.86], [-3.82, 5.21, 41.86], [-12.87, 6.1, 40.94], [-5.38, 3.29, 40.94], [-2.09, 2.29, 40.25], [-3.0, 7.11, 40.25], [-0.52, 0.36, 39.33], [-4.55, 1.4, 39.33], [-2.54, 0.88, 39.07], [-12.51, 6.6, 38.91], [-5.76, 2.79, 38.91], [-2.54, 4.69, 38.76], [-4.55, 4.19, 38.49], [-0.52, 5.21, 38.5], [-2.97, 6.1, 37.58], [-2.08, 3.29, 37.58], [-5.39, 2.29, 36.89], [-12.9, 7.11, 36.89], [-3.82, 0.36, 35.97], [-1.25, 1.4, 35.97], [-12.44, 0.88, 35.71], [-2.61, 6.6, 35.55], [-2.46, 2.79, 35.55], [-12.44, 4.69, 35.4], [-1.25, 4.19, 35.13], [-3.82, 5.21, 35.14], [-12.86, 6.11, 34.25], [-5.32, 3.23, 34.38], [-2.15, 2.26, 33.51], [-3.0, 7.09, 33.53], [-0.53, 0.28, 32.52], [-4.59, 1.38, 32.5], [-2.56, 0.87, 32.29], [-12.57, 6.43, 32.14], [-5.85, 2.79, 32.21], [-2.62, 4.8, 32.16], [-4.7, 4.31, 31.94], [-0.55, 5.0, 31.92], [-2.92, 6.15, 30.96], [-2.18, 3.34, 30.86], [-5.97, 2.5, 30.29], [-12.86, 6.68, 30.08], [-3.46, 2.73, 28.47], [-0.65, 2.85, 28.56], [-12.32, 0.56, 29.05], [-2.13, 3.91, 29.0], [-8.98, 6.74, 48.83], [-5.88, 5.16, 48.84], [-8.0, 5.15, 48.55], [-10.51, 5.83, 49.38], [-5.96, 6.68, 47.74], [-12.01, 3.8, 47.67], [-8.63, 2.45, 46.94], [-9.48, 7.14, 47.03], [-7.1, 0.56, 45.89], [-11.14, 1.53, 46.26], [-9.12, 1.12, 45.79], [-5.9, 6.76, 45.61], [-12.33, 2.89, 45.71], [-9.13, 4.68, 45.52], [-11.09, 4.21, 45.09], [-7.06, 5.26, 45.47], [-9.43, 6.1, 44.29], [-8.63, 3.29, 44.3], [-12.02, 2.22, 43.7], [-6.28, 7.03, 43.55], [-10.43, 0.36, 42.69], [-7.85, 1.4, 42.69], [-5.84, 0.88, 42.43], [-9.21, 6.6, 42.27], [-9.07, 2.79, 42.27], [-5.84, 4.69, 42.12], [-7.85, 4.19, 41.86], [-10.43, 5.21, 41.86], [-6.27, 6.1, 40.94], [-11.99, 3.29, 40.94], [-8.7, 2.29, 40.25], [-9.6, 7.11, 40.25], [-7.13, 0.36, 39.33], [-11.15, 1.4, 39.33], [-9.14, 0.88, 39.07], [-5.91, 6.6, 38.91], [-12.37, 2.79, 38.91], [-9.14, 4.69, 38.76], [-11.15, 4.19, 38.49], [-7.13, 5.21, 38.5], [-9.57, 6.1, 37.58], [-8.69, 3.29, 37.58], [-12.0, 2.29, 36.89], [-6.3, 7.11, 36.89], [-10.43, 0.36, 35.97], [-7.85, 1.4, 35.97], [-5.84, 0.88, 35.71], [-9.21, 6.6, 35.55], [-9.07, 2.79, 35.55], [-5.84, 4.69, 35.4], [-7.85, 4.19, 35.13], [-10.43, 5.21, 35.14], [-6.18, 6.06, 34.02], [-12.04, 3.27, 34.2], [-8.63, 2.2, 33.55], [-9.41, 7.04, 33.54], [-7.15, 0.34, 32.23], [-11.14, 1.3, 32.9], [-9.21, 0.85, 32.31], [-5.99, 6.47, 32.08], [-12.3, 2.65, 32.21], [-9.24, 4.73, 32.04], [-11.22, 4.1, 31.72], [-7.2, 5.13, 31.63], [-9.62, 6.07, 30.83], [-8.77, 3.34, 30.81], [-11.57, 1.66, 30.38], [-6.5, 7.33, 28.92], [-10.67, 7.5, 28.4], [-8.15, 2.22, 28.55], [-6.21, 1.59, 28.56], [-8.81, 4.15, 28.84]], "relaxed_positions_A": [[-6.61, 1.27, 6.62], [-8.81, 2.54, 7.2], [-8.8, 0.0, 9.21], [-6.6, 1.27, 11.13], [-8.8, 2.54, 11.94], [-6.6, 1.27, 13.84], [-8.8, 2.54, 14.65], [-8.8, 7.62, 16.58], [-6.6, 1.27, 18.52], [-8.8, 2.54, 19.33], [-6.6, 1.27, 21.23], [-8.81, 2.56, 22.06], [-8.8, 0.06, 23.94], [-6.67, 1.36, 25.91], [-9.94, 0.98, 29.98], [-8.81, 5.09, 6.62], [-11.01, 6.36, 7.2], [-11.0, 3.82, 9.21], [-8.8, 5.08, 11.13], [-11.0, 6.35, 11.94], [-8.8, 5.08, 13.84], [-11.0, 6.35, 14.65], [-11.0, 3.81, 16.58], [-8.8, 5.08, 18.52], [-11.0, 6.35, 19.33], [-8.8, 5.08, 21.23], [-11.0, 6.36, 22.04], [-11.03, 3.9, 24.04], [-8.71, 5.17, 26.04], [-10.91, 6.4, 27.08], [-2.21, 1.27, 6.62], [-4.4, 2.54, 7.2], [-4.4, 0.0, 9.21], [-2.2, 1.27, 11.13], [-4.4, 2.54, 11.94], [-2.2, 1.27, 13.84], [-4.4, 2.54, 14.65], [-4.4, 0.0, 16.58], [-2.2, 1.27, 18.52], [-4.4, 2.54, 19.33], [-2.2, 1.27, 21.23], [-4.4, 2.55, 22.02], [-4.38, 7.65, 23.91], [-2.18, 1.31, 25.72], [-4.19, 2.68, 26.85], [-4.41, 5.09, 6.62], [-6.61, 6.36, 7.2], [-6.6, 3.82, 9.21], [-4.4, 5.08, 11.13], [-6.6, 6.35, 11.94], [-4.4, 5.08, 13.84], [-6.6, 6.35, 14.65], [-6.6, 3.81, 16.58], [-4.4, 5.08, 18.52], [-6.6, 6.35, 19.33], [-4.4, 5.08, 21.23], [-6.61, 6.37, 22.03], [-6.56, 3.88, 23.98], [-4.35, 5.14, 25.81], [-6.34, 6.29, 27.06], [-11.01, 1.27, 6.62], [-0.0, 2.54, 7.2], [-13.2, 0.0, 9.21], [-11.0, 1.27, 11.13], [-13.21, 2.54, 11.94], [-11.0, 1.27, 13.84], [-13.21, 2.54, 14.65], [0.0, 0.0, 16.58], [-11.0, 1.27, 18.52], [-13.21, 2.54, 19.33], [-11.0, 1.27, 21.23], [-13.19, 2.56, 22.03], [-13.21, 7.65, 23.95], [-10.97, 1.38, 25.96], [-0.21, 2.69, 26.96], [-0.0, 5.09, 6.62], [-2.2, 6.36, 7.2], [-2.2, 3.82, 9.21], [0.0, 5.08, 11.13], [-2.2, 6.35, 11.94], [0.0, 5.08, 13.84], [-2.2, 6.35, 14.65], [-2.2, 3.81, 16.58], [0.0, 5.08, 18.52], [-2.2, 6.35, 19.33], [0.0, 5.08, 21.23], [-2.19, 6.36, 22.02], [-2.17, 3.84, 23.97], [0.07, 5.23, 26.11], [-2.23, 6.47, 26.55], [-2.65, 5.62, 49.42], [-12.75, 4.04, 49.43], [-1.67, 4.03, 49.14], [-4.18, 4.71, 49.97], [-12.83, 5.56, 48.33], [-5.67, 2.68, 48.26], [-2.3, 1.33, 47.53], [-3.14, 6.02, 47.62], [-0.77, -0.56, 46.48], [-4.8, 0.41, 46.85], [-2.78, 0.0, 46.38], [-12.77, 5.64, 46.2], [-5.99, 1.77, 46.3], [-2.79, 3.56, 46.12], [-4.75, 3.09, 45.69], [-0.72, 4.14, 46.06], [-3.1, 4.98, 44.88], [-2.29, 2.17, 44.89], [-5.68, 1.11, 44.29], [-13.15, 5.91, 44.14], [-4.09, -0.76, 43.28], [-1.51, 0.29, 43.29], [-12.71, -0.24, 43.02], [-2.87, 5.48, 42.87], [-2.73, 1.68, 42.86], [-12.71, 3.57, 42.72], [-1.52, 3.07, 42.45], [-4.09, 4.09, 42.45], [-13.14, 4.98, 41.53], [-5.65, 2.17, 41.53], [-2.36, 1.17, 40.84], [-3.26, 5.99, 40.84], [-0.79, -0.76, 39.92], [-4.81, 0.29, 39.92], [-2.8, -0.24, 39.66], [-12.78, 5.48, 39.51], [-6.03, 1.68, 39.5], [-2.8, 3.57, 39.36], [-4.82, 3.07, 39.09], [-0.79, 4.09, 39.09], [-3.24, 4.98, 38.17], [-2.35, 2.17, 38.17], [-5.66, 1.17, 37.48], [-13.17, 5.99, 37.48], [-4.09, -0.76, 36.56], [-1.51, 0.29, 36.56], [-12.71, -0.24, 36.3], [-2.87, 5.48, 36.14], [-2.73, 1.68, 36.14], [-12.71, 3.57, 36.0], [-1.52, 3.07, 35.73], [-4.09, 4.09, 35.73], [-13.13, 4.98, 34.81], [-5.65, 2.12, 34.92], [-2.39, 1.15, 34.09], [-3.18, 5.93, 34.12], [-0.83, -0.73, 33.07], [-4.85, 0.19, 33.42], [-2.84, -0.26, 32.92], [-12.8, 5.48, 32.75], [-6.0, 1.58, 32.84], [-2.83, 3.69, 32.65], [-4.82, 3.0, 32.42], [-0.79, 4.1, 32.33], [-3.29, 5.08, 31.54], [-2.41, 2.49, 31.14], [-5.77, 0.67, 31.07], [-13.0, 5.99, 30.67], [-3.71, 2.73, 28.71], [-0.83, 2.48, 28.8], [-12.8, -0.14, 29.58], [-2.23, 3.51, 29.48], [-9.25, 5.62, 49.42], [-6.15, 4.04, 49.43], [-8.27, 4.03, 49.14], [-10.78, 4.71, 49.97], [-6.22, 5.56, 48.33], [-12.27, 2.68, 48.26], [-8.9, 1.33, 47.53], [-9.74, 6.02, 47.62], [-7.37, -0.56, 46.48], [-11.41, 0.41, 46.85], [-9.38, 0.0, 46.38], [-6.17, 5.64, 46.2], [-12.6, 1.77, 46.3], [-9.39, 3.56, 46.12], [-11.36, 3.09, 45.69], [-7.32, 4.14, 46.06], [-9.7, 4.98, 44.88], [-8.9, 2.17, 44.89], [-12.29, 1.11, 44.29], [-6.54, 5.91, 44.14], [-10.69, -0.76, 43.28], [-8.12, 0.29, 43.29], [-6.1, -0.24, 43.02], [-9.48, 5.48, 42.87], [-9.33, 1.68, 42.86], [-6.11, 3.57, 42.72], [-8.12, 3.07, 42.45], [-10.69, 4.09, 42.45], [-6.54, 4.98, 41.53], [-12.26, 2.17, 41.53], [-8.96, 1.17, 40.84], [-9.87, 5.99, 40.84], [-7.39, -0.76, 39.92], [-11.42, 0.29, 39.92], [-9.41, -0.24, 39.66], [-6.17, 5.48, 39.51], [-12.63, 1.68, 39.5], [-9.41, 3.57, 39.36], [-11.42, 3.07, 39.09], [-7.39, 4.09, 39.09], [-9.84, 4.98, 38.17], [-8.95, 2.17, 38.17], [-12.26, 1.17, 37.48], [-6.56, 5.99, 37.48], [-10.69, -0.76, 36.56], [-8.12, 0.29, 36.56], [-6.1, -0.24, 36.3], [-9.48, 5.48, 36.14], [-9.33, 1.68, 36.14], [-6.11, 3.57, 36.0], [-8.12, 3.07, 35.73], [-10.69, 4.09, 35.73], [-6.51, 4.88, 34.62], [-12.33, 2.14, 34.8], [-9.0, 1.11, 34.15], [-9.79, 5.96, 34.16], [-7.41, -0.8, 33.03], [-11.45, 0.25, 33.27], [-9.43, -0.3, 32.92], [-6.18, 5.42, 32.74], [-12.54, 1.72, 32.81], [-9.38, 3.73, 32.25], [-11.43, 3.18, 32.44], [-7.3, 4.21, 31.89], [-9.9, 5.38, 31.56], [-9.26, 2.64, 30.76], [-11.91, 1.07, 30.74], [-5.7, 7.12, 28.65], [-11.07, 7.2, 28.86], [-8.21, 0.29, 29.45], [-6.5, 1.01, 29.34], [-8.81, 2.62, 26.87]], "largest_force_eV_per_A": 0.072}, "notes_on_the_results": {"warnings": ["TeO₂'s bare levels, and so the dipole, are those of its partly filled plane, and may be far from a real surface's. So may the line-up, where the crystals hardly bond.", "The joined cell has rearranged, moving an atom of Mg in SrMg₂As₂ by 3.8 Å and an atom of O in TeO₂ by 3.7 Å, and another search could end elsewhere.", "The crystals have begun to react or mix, and the values include that. These atoms have lost at least half of their shortest bonds to their own crystal, and are bonded to the other: 1 Mg of SrMg₂As₂ (from As to O), 4 O of TeO₂ (from Te to Mg) and 1 Te of TeO₂ (from O to As)."]}, "run_times": ["structure search with the learned potential PET-MAD and D3 (234 atoms): 667 s on 16 vCPUs (Intel Xeon).", "r²SCAN+rVV10 potentials and edges of a bulk crystal in our DFT code, 2 runs (5 to 12 atoms): 5 s each on 16 vCPUs (AMD EPYC).", "HSE06 band edges of a bulk crystal in our DFT code, 2 runs (5 to 12 atoms): 10 to 12 s each on 16 vCPUs (AMD EPYC).", "r²SCAN+rVV10 relaxation of a slab in our DFT code, 6 runs (90 to 234 atoms): 53 to 2,757 s each on 16 vCPUs (AMD EPYC).", "r²SCAN+rVV10 single point of a slab in our DFT code, 5 runs (90 to 234 atoms): 85 to 607 s each on 16 vCPUs (AMD EPYC, Intel Xeon)."]}